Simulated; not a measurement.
{"formula": "ZrMnNi6", "space_group": "P4/mmm", "property": "magnetic ground state among collinear orders", "method": {"name": "r²SCAN", "program": "dft", "known_error": "On metals of V to Ni other than oxides and halides in our tests, it told rightly whether a magnet has a net moment or is an antiferromagnet in 82 of 96, made strong magnets' net moments 14% too large on average, and gave moments to 13 of 22 that have no magnetic order. Its competing phases and elements may have used any of our builds. Put on one zero, their energies agreed within 0.13 meV per atom in nine of ten, but about one magnetic run in fifty ended in another state."}, "notes": ["The moments are spins alone, and a site's is that within a sphere whose radius is about 0.4 of its atom's shortest bond.", "A label such as Ni1 counts that element's sites, in the structure's order.", "Moments that are too large can reverse the polarisation's sign, as they do in iron.", "In our tests r²SCAN made most magnetic metals' net moments too large, a few by over half. A weak moment can be several times too large, and even a large one may not be real."], "caution": "Some of these results are doubtful; see the notes after them.", "values": {"magnetic_order": "ferromagnetic", "kind_of_order_is_decided_in_this_method": true, "net_moment_μB_per_formula_unit": 5.85, "magnetisation_T": 0.71, "site_moments_μB": {"Zr": -0.09, "Mn": 3.71, "Ni1": 0.07, "Ni2": 0.67, "Ni3": 0.45}, "spin_polarisation_at_fermi_level_percent": -53, "list_of_orders": [{"order": "parallel spins", "energy_meV_per_magnetic_atom": 0}, {"order": "spins opposed in none of the Mn–Mn pairs at 3.65 Å and half at 7.23 Å", "energy_meV_per_magnetic_atom": 6.3}, {"order": "spins opposed in none of the Mn–Mn pairs at 3.65 Å and all at 7.23 Å", "energy_meV_per_magnetic_atom": 10.6}, {"order": "spins opposed in half of the Mn–Mn pairs at 3.65 Å and all at 7.23 Å", "energy_meV_per_magnetic_atom": 113}, {"order": "spins opposed in all of the Mn–Mn pairs at 3.65 Å and none at 7.23 Å", "energy_meV_per_magnetic_atom": 122}]}, "structure": {"cell": {"a": 3.654, "c": 7.232}, "sites": [["Zr", "1a", 0, 0, 0], ["Mn", "1b", 0, 0, 0.5], ["Ni", "1c", 0.5, 0.5, 0], ["Ni", "1d", 0.5, 0.5, 0.5], ["Ni", "4i", 0, 0.5, 0.2622]], "relaxed_in": "r²SCAN", "starting_structure": "a guess, made by putting other elements into a known structure and scaling its cell"}, "ground_state": {"method": "r²SCAN", "program": "dft", "energy_above_hull_meV_per_atom": 46}, "notes_on_the_results": {"notes": ["By their coarse meshes of k-points, the list's energies can be several meV off.", "The polarisation is averaged over about 0.1 eV, and is negative since it favours the minority spin.", "This is the lowest state found from eight collinear starts. The list's distances and energies, per magnetic atom, are from rougher runs with fewer k-points, on the structure relaxed from parallel spins. With the full k-points, and relaxed only where that promised a gain, the best other state of short period (spins opposed in none of the pairs at 3.65 Å and all at 7.23 Å) lies 11.8 meV per magnetic atom higher. An order that turns over less often, as with two layers up and two down, or unevenly, as with one spin in four, lies closer to parallel spins, at +6.9 meV per magnetic atom with the full k-points, but isn't counted as the best other state. The list leaves out further states, from +116 up. The atoms that count as magnetic here are all of the Mn and 1/6 of the Ni."]}}